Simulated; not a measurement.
{"property": "nucleation of a metal on a surface: a small cluster, flat against heaped", "metal": "Mg", "atoms": 2, "substrate": "Rh(111)", "series": ["Mg clusters on Rh(111), by the number of atoms", "Clusters of 2 atoms on Rh(111), by the metal", "Clusters of 2 Mg atoms, by the substrate"], "slab": "The slab was cut from the bulk crystal, and its lowest 32 atoms are held. Its cell has 64 atoms.", "method": "Plane-wave PAW DFT, with a dipole correction, a 3×3 k-mesh and 0.15 eV of Gaussian smearing, from which the energies are extrapolated to none. PBEsol (cutoff 420 eV) chose the structures. r²SCAN+rVV10 (450 eV) and RPBE (420 eV) relaxed those again wherever they give a value, with no wider search. Each of these has its own lattice constant. In the DFT code each final energy had a search for lower electronic states with collinear spins, which doesn't try every magnetic order. There is no spin–orbit, zero-point or thermal term, and no vibrations were calculated. The free atom is in each method's lowest state, which needn't be the real atom's.", "search": "The learned potentials PET-MAD-S v1.6.0 and PET-OMat-S v1.0.0 (with D3) relaxed 200 random, grown and altered starts, and any that split or came within 4.3 Å of its periodic image was dropped. PBEsol at 420 eV on a 2×2 k-mesh shifted off Γ began to relax 10 of their low structures, and went on with 4, of which 3 had the full settings. A potential also chose some of the relaxations' steps, but every structure here ends on DFT's own forces (at most 0.06 eV/Å, or 0.08 in the other relaxed methods).", "definitions": "A cluster is heaped if an atom sits on top of others, or stands over 1.2 Å above one and clearly further from the slab, so an upright one counts. Any other is called flat, and can be tilted, puckered or even three-dimensional. Either may be a saddle. One under which a bond of the slab has parted counts apart, as reacted. Reactions, alloying and defects weren't searched for. But for their difference, the energies are of the lower of flat and heaped, and a positive binding is a gain.", "known_errors": "This method missed our own marks against measurements. In r²SCAN+rVV10, dimers' binding on metals had a median error of 47% (0.09 eV; always guessing the measured median gives 34%), too strong in 6 of 14, with the right sign in 10 of 11 changes over 0.1 eV. Lone atoms' binding, nearly all on metals, had a median error of 26% (0.53 eV; always guessing the measured median gives 15%), too strong in 21 of 26, with the right sign in 48 of 62 changes over 0.1 eV. Whether the flat cluster of six is the lower gave the observed wetting in 50 of 59 pairs, and wrongly said 'wets' in 9 and 'does not wet' in 0, while guessing that metals alone are wetted gets 50. No nitride, silica or passivated face was among these. A search of twice the effort from another seed, on 25 random pairs of this sort, ended over 0.1 eV lower for 8 of 129 structures and as much higher for 1 (by at most 1.2 eV, or 11% of that one's binding against free atoms). It found 6 forms that the first hadn't, and missed 3. With a denser mesh (and a metal one layer thicker) or a wider sheet, the binding per atom of 12 clusters of four against free atoms moved by at most 0.09 eV (2%). Heaped less flat moved by at most 0.11 eV (10% of its mean size), but for one case whose new search missed the lowest heap, by 2.0 eV.", "doubts": ["Some of these results are doubtful; see the notes after them."], "energies_eV": {"binding per atom, against lone adatoms": {"PBEsol": -0.05, "r²SCAN+rVV10": -0.03, "RPBE": -0.01}, "binding of the last atom, against a lone adatom": {"PBEsol": -0.1, "r²SCAN+rVV10": -0.06, "RPBE": -0.02}, "energy per atom over the bulk metal": {"PBEsol": -0.97, "r²SCAN+rVV10": -0.98, "RPBE": -0.73}, "binding per atom, against free atoms": {"PBEsol": 2.69, "r²SCAN+rVV10": 2.8, "RPBE": 2.07}}, "agreement_on_the_sign": {"binding per atom, against lone adatoms": "too close to tell, as a value is within 0.04 eV of zero"}, "forms_not_found": {"heaped": "Of the heaped structures that PBEsol followed, 3 became flat."}, "structures_in_PBEsol": {"surface_cell_ang": [[10.69, 0.0], [5.35, 9.26]], "flat": {"shape": "a line", "raised_atoms": 0, "distances_between_neighbours_ang": [3.33], "each_atom's_nearest_in_the_slab_ang": ["Rh 2.57, Rh 2.57, Rh 2.59", "Rh 2.58, Rh 2.58, Rh 2.60"], "heights_over_the_clean_slab's_highest_atom_but_H_ang": [2.06, 2.08], "largest_move_of_a_slab_atom_but_H_ang": 0.08, "bader_charge_e": 2.36, "atoms'_Hirshfeld_moments_muB": [0.0, 0.0], "moment_of_the_cell_muB": 0.0, "work_function_eV": 3.74, "binding_within_the_cluster_lifted_off_and_frozen_eV": 0.17, "binding_of_that_frozen_cluster_to_the_slab_eV": 5.2, "distance_to_its_periodic_image_ang": 8.0, "atoms_from_its_middle_ang": ["Mg 0.00 1.66 -0.01", "Mg 0.00 -1.66 0.01"], "nearest_slab_atoms_ang": ["Rh 1.39 2.35 -2.07", "Rh -1.39 2.35 -2.07", "Rh -1.37 -2.34 -2.07", "Rh 1.38 -2.34 -2.07", "Rh 0.00 -0.01 -1.99"]}}, "lone_adatom": {"binding_against_the_free_atom_eV": {"PBEsol": 2.74, "r²SCAN+rVV10": 2.83, "RPBE": 2.08}, "in_PBEsol": {"each_atom's_nearest_in_the_slab_ang": ["Rh 2.58, Rh 2.58, Rh 2.58"], "heights_over_the_clean_slab's_highest_atom_but_H_ang": [2.04], "largest_move_of_a_slab_atom_but_H_ang": 0.05, "bader_charge_e": 1.24, "atoms'_Hirshfeld_moments_muB": [0.0], "moment_of_the_cell_muB": 0.0, "work_function_eV": 4.27}}, "free_atom's_unpaired_electrons": {"PBEsol": 0.0, "r²SCAN+rVV10": 0.0, "RPBE": 0.0}, "bulk_metal_cohesive_energy_eV": {"PBEsol": 1.72, "r²SCAN+rVV10": 1.82, "RPBE": 1.33}, "clean_slab_in_PBEsol": {"work_function_eV": 5.29}, "notes_on_the_results": {"doubts": ["The clean slab is magnetic in r²SCAN+rVV10, which may be an artefact, and the energies there include whatever of that magnetism the metal quenches."]}, "run_times": ["search for a cluster's structures on the learned potential PET-MAD-S v1.6.0, 2 runs (65 to 66 atoms): 159 to 332 s each on 8 vCPUs (AMD EPYC).", "search for a cluster's structures on the learned potential PET-OMat-S v1.0.0, 2 runs (65 to 66 atoms): 94 to 155 s each on 8 vCPUs (AMD EPYC).", "PBEsol points of a first look at a cluster (first steps chosen on PET-MAD-S v1.6.0, corrected to them), in the DFT code, 5 runs (65 to 66 atoms): 16 to 21 s each on one H100.", "PBEsol points of a first look at a cluster (first steps chosen on PET-OMat-S v1.0.0, corrected to them), in the DFT code, 9 runs (65 to 66 atoms): 14 to 26 s each on one H100.", "PBEsol points that relax a cluster, with the search for lower states (first steps chosen on PET-MAD-S v1.6.0, corrected to them), in the DFT code, 2 runs (65 to 66 atoms): 32 to 41 s each on one H100.", "PBEsol points that relax a cluster, with the search for lower states (first steps chosen on PET-OMat-S v1.0.0, corrected to them), in the DFT code, 3 runs (65 to 66 atoms): 25 to 60 s each on one H100.", "r²SCAN+rVV10 points that relax a cluster, with the search for lower states (first steps chosen on PET-MAD-S v1.6.0, corrected to them), in the DFT code (66 atoms): 34 s on one H100.", "RPBE points that relax a cluster, with the search for lower states (first steps chosen on PET-MAD-S v1.6.0, corrected to them), in the DFT code (66 atoms): 29 s on one H100.", "PBEsol single points of a cluster lifted off its slab, with the search for lower states, in the DFT code (2 atoms): 12 s on one H100.", "r²SCAN+rVV10 relaxation of a bulk metal in the DFT code, 2 runs (1 to 2 atoms): 9 to 15 s each on 8 vCPUs (AMD EPYC).", "r²SCAN+rVV10 relaxation of a clean slab (64 atoms): 2,355 s on 16 vCPUs (Intel Xeon).", "PBEsol relaxation of a bulk metal in the DFT code, 2 runs (1 to 2 atoms): 7 to 8 s each on 8 vCPUs (AMD EPYC).", "PBEsol relaxation of a clean slab, 2 runs (64 atoms): 54 to 600 s each on 16 vCPUs (AMD EPYC, Intel Xeon).", "test of whether clusters break a slab's bonds, on the learned potential PET-MAD-S v1.6.0 (68 atoms): 109 s on 4 vCPUs (AMD EPYC).", "test of whether clusters break a slab's bonds, on the learned potential PET-OMat-S v1.0.0 (68 atoms): 60 s on 4 vCPUs (Intel Xeon).", "r²SCAN+rVV10 points that relax a cluster, with the search for lower states (first steps chosen on PET-OMat-S v1.0.0, corrected to them), in the DFT code (65 atoms): 31 s on one H100.", "RPBE relaxation of a bulk metal in the DFT code, 2 runs (1 to 2 atoms): 7 to 8 s each on 8 vCPUs (AMD EPYC).", "RPBE relaxation of a clean slab, 2 runs (64 atoms): 99 to 563 s each on 16 vCPUs (Intel Xeon).", "RPBE points that relax a cluster, with the search for lower states (first steps chosen on PET-OMat-S v1.0.0, corrected to them), in the DFT code (65 atoms): 27 s on one H100.", "PBEsol single point of a clean slab, with the search for lower states, in the DFT code (64 atoms): 215 s on 16 vCPUs (AMD EPYC).", "PBEsol states of a free atom in the DFT code (1 atoms): 6 s on 8 vCPUs (AMD EPYC).", "r²SCAN+rVV10 single point of a clean slab, with the search for lower states, in the DFT code (64 atoms): 660 s on 16 vCPUs (Intel Xeon).", "r²SCAN+rVV10 states of a free atom in the DFT code (1 atoms): 36 s on 8 vCPUs (AMD EPYC).", "RPBE single point of a clean slab, with the search for lower states, in the DFT code (64 atoms): 934 s on 16 vCPUs (Intel Xeon).", "RPBE states of a free atom in the DFT code (1 atoms): 7 s on 8 vCPUs (AMD EPYC)."]}